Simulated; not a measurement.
{"material": "P4/mbm Mo₃B₂(100) on P-3m1 Mg₃Nb₆O₁₁(01-12)", "family": "metals on semiconductors and insulators", "design": {"substrate": "Mg3Nb6O11", "film": "Mo3B2", "fit": 1}, "method": "One abrupt interface between two stoichiometric slabs in vacuum, at 0 K, with the film strained to the substrate. Indices are on the axes of each space group's standard setting. Each crystal was relaxed beforehand in r²SCAN+rVV10 in VASP. The learned potential PET-MAD ranked its faces and endings, and with D3 chose the arrangement, and but for magnetic metals and some other magnets set the film's thinning and inner displacements and each slab's far face, which DFT holds as they are. r²SCAN+rVV10 in our DFT code (PAW, 480 eV, dipole correction) relaxed up to 6 Å on each side of the interface, and the same atoms of each slab alone, for up to three pairs of endings. The values are those of the pair with the highest work of separation less the cost of its two cuts, which is the potential's less what the bare slabs gain in DFT. Band edges are those of the unstrained bulk crystals in HSE06, plus any spin–orbit shift from r²SCAN in VASP, lined up by the atoms' potentials in each slab's middle, and followed to the interface along any field there.", "check_against_measurements": {"summary": "The barriers were compared with published measurements on 249 pairs, whatever face was measured and with a pair's two barriers related by its measured gap, and were 0.45 eV off for electrons and 0.53 for holes (root mean square), with the largest misses on wide gaps. Their differences between two substrates under one metal beat predicting none, though for electrons only narrowly without the gaps of over 5 eV, but those between two metals on one substrate didn't: they were 0.44 eV off against 0.38, though 70% of those measured at 0.2 eV or more had the right sign. The works were compared with those of 62 pairs, mostly from liquid drops on ceramics or glass and then raised by 28% (the median by which the solid metals' calculated surface energies exceed their liquids' measured surface tensions), and were 0.76 J/m² too high on average, most of all on nitrides, SiC and diamond, and their differences were worse than predicting none (1.04 against 0.54 J/m²). The dipole is unchecked. Where two metals' barriers were calculated to differ by 0.65 eV or more, the measured difference was typically a third of that, so a ranking of metals is the calculation's, and may not hold in real contacts. The 25 electron barriers that were calculated at 0.6 eV or less, with 1.5 eV or more for holes, were 0.5 eV too low on average. About a fifth of the library was added after this comparison: most of its magnets, ordered alloys and semimetals, every crystal of over 24 atoms, and those with Pr, Nd or a noble gas. Eleven electron barriers with those metals, seven of them Cr's, were then 0.77 eV off, or 0.43 without Cr on BN, which was 2.2 eV too low. Three more were stopped unfinished.", "properties": {"electron barrier": {"bar": "missed, with an error in a change of substrate of 0.63 eV, against a bar of 0.40 and 1.31 for predicting no change", "least_change_taken_as_resolved": "0.65 eV"}, "hole barrier": {"bar": "missed, with an error in a change of substrate of 0.80 eV, against a bar of 0.40 and 1.71 for predicting no change", "least_change_taken_as_resolved": "0.8 eV"}}, "failed": {"a barrier's change between two metals on one substrate": "an error of 0.44 eV, against a bar of 0.40 and 0.38 for predicting no change", "work of separation": "an error in a change of 1.04 J/m², against a bar of 0.45 and 0.54 for predicting no change"}}, "known_limit": "Against measurements of liquid metals on crystals with a gap, this method's works of separation did worse than predicting no change. They are those of ideal, clean faces, and can be many times the measured ones, above all on diamond, SiC and nitrides.", "warnings": ["Nothing tests how far the two crystals would react in time, or whether this interface could be grown. Other faces, endings or oxygen contents can give very different values."], "caution": "Some of these results are doubtful; see the notes after them.", "substrate": {"formula": "Mg3Nb6O11", "space_group": "P-3m1", "lattice_lengths_A": [6.031, 6.031, 7.445], "face": "(01-12)", "cells_in_the_ending": 1, "outer_planes_before_relaxing": "O, NbO₂ at 0.5 Å, MgNb₂O₂ at 1.0 Å, MgO at 1.5 Å (the cut goes through a plane of O₂, and leaves it partly filled, with O)", "on_the_relaxed_bare_face": "each element's outermost atom lies at a depth of 0.0 Å for O, 0.9 Å for Nb and 1.4 Å for Mg", "hse06_gap_eV": 1.18, "r2scan_rvv10_gap_without_spin_orbit_coupling_eV": 0.48, "spin_orbit_coupling_included": true, "bare_ionisation_energy_eV": 3.84, "bare_electron_affinity_eV": 2.65}, "film": {"formula": "Mo3B2", "space_group": "P4/mbm", "lattice_lengths_A": [6.01, 6.01, 3.142], "face": "(100)", "cells_in_the_ending": 1, "outer_planes_before_relaxing": "Mo, B at 0.4 Å, Mo at 1.0 Å, B at 1.7 Å", "on_the_relaxed_bare_face": "each element's outermost atom lies at a depth of 0.0 Å for Mo and 0.3 Å for B", "note": "The lattice lengths are the unstrained crystal's, and the bare levels the strained film's.", "bare_work_function_eV": 4.54}, "fit": "4 cells of Mo₃B₂(100) on 1 of Mg₃Nb₆O₁₁(01-12), with [010] along [2-1-10], in 77.4 Å² and 240 atoms; the film is strained by +2.1% and +0.4% in the plane and −0.6% along its normal", "values": {"electron_barrier_eV": 0.67, "hole_barrier_eV": 0.51, "work_of_separation_J_per_m2": 3.09, "shortest_distance_across_A": 1.94, "interface_dipole_eV": 1.22}, "standard_errors": {}, "definitions": {"electron_barrier_eV": "The substrate's conduction edge less the Fermi level.", "hole_barrier_eV": "The Fermi level less the substrate's valence edge.", "work_of_separation_J_per_m2": "The energy to part the interface into two relaxed slabs, with the film still strained.", "shortest_distance_across_A": "The shortest distance between an atom of the substrate and one of the film.", "interface_dipole_eV": "How far joining raises the film's levels against the substrate's, from where a common vacuum level puts them."}, "search": ["the learned potential PET-MAD, with D3's dispersion, relaxed 48 placings of 3 pairs of endings, and has a work of separation of 3.08 J/m² for this one", "Mg₃Nb₆O₁₁ ends, before relaxing and in one cell of its face, in O, NbO₂ at 0.5 Å, MgNb₂O₂ at 1.0 Å, MgO at 1.5 Å (the cut goes through a plane of O₂, and leaves it partly filled, with O)", "Mo₃B₂ ends, before relaxing and in one cell of its face, in Mo, B at 0.4 Å, Mo at 1.0 Å, B at 1.7 Å"], "other_endings": ["in the same DFT with Mo₃B₂ ending in Mo, B at 0.7 Å, Mo at 1.0 Å, Mo at 2.0 Å, which ranks 0.27 J/m² behind: electron barrier 0.60 eV, hole barrier 0.58 eV, dipole +0.58 eV and work of separation 3.08 J/m², with a bare work function of 3.84 eV for Mo₃B₂ and Mo–O nearest across (its joined cell's furthest atom, of Nb, moved 1.03 Å; less sure, for a field in a slab and states deep in a bare slab's gap)", "in the same DFT with Mo₃B₂ ending in B, Mo at 0.4 Å, Mo at 1.3 Å, B at 1.7 Å, which ranks 0.70 J/m² behind: electron barrier 0.71 eV, hole barrier 0.47 eV, dipole +1.29 eV and work of separation 2.66 J/m², with a bare work function of 4.66 eV for Mo₃B₂ and Mo–O nearest across (its joined cell's furthest atom, of O, moved 0.86 Å; less sure, for a field in a slab and states deep in a bare slab's gap)"], "bonding": "shortest distance across 1.94 Å (Mo–O, the film's atom first); contacts within 1.17 times their covalent radii and 0.7 Å of both atoms' shortest: Mo–O 5.2 per nm² at 1.94–2.37 Å, B–Nb 3.9 per nm² at 2.37–2.47 Å, Mo–Nb 10.3 per nm² at 2.73–3.45 Å", "structure": {"cell_A": [[6.031, 0.0, 0.0], [0.0, 12.828, 0.0], [0.0, 0.0, 50.4]], "symbols": "O Nb O O O O Mg Nb Nb Mg O Nb Nb Mg O O O O Nb O O Nb O O O O Mg Nb Nb Mg O Nb Nb Mg O O O O Nb O O Nb O O O O Mg Nb Nb Mg O Nb Nb Mg O O O O Nb O O Nb O O O O Mg Nb Nb Mg O Nb Nb Mg O O O O Nb O O Nb O O O O Mg Nb Nb Mg O Nb Nb Mg O O O O Nb O O Nb O O O O Mg Nb Nb Mg O Nb Nb Mg O O O O Nb O O Nb O O O O Mg Nb Nb Mg O Nb Nb Mg O O O O Nb O O Nb O O O O Mg Nb Nb Mg O Nb Nb Mg O O O O Nb O Mo B Mo B Mo Mo B Mo B Mo Mo B Mo B Mo Mo B Mo B Mo Mo B Mo B Mo Mo B Mo B Mo Mo B Mo B Mo Mo B Mo B Mo Mo B Mo B Mo Mo B Mo B Mo Mo B Mo B Mo Mo B Mo B Mo Mo B Mo B Mo Mo B Mo B Mo Mo B Mo B Mo Mo B Mo B Mo", "substrate_atoms": 160, "positions_from_the_learned_potential_A": [[4.23, 0.02, 7.26], [3.43, 1.43, 8.1], [5.87, 7.95, 7.68], [2.78, 7.93, 7.97], [4.62, 2.85, 8.27], [1.88, 2.59, 8.09], [0.03, 6.27, 8.58], [1.24, 9.32, 8.4], [4.45, 9.07, 8.48], [3.07, 4.15, 8.8], [3.0, 10.58, 8.59], [4.8, 11.73, 9.07], [1.49, 11.81, 9.39], [0.26, 2.42, 9.26], [1.62, 5.46, 9.28], [4.42, 5.56, 9.29], [3.1, 0.52, 9.74], [0.12, 0.47, 9.69], [2.97, 6.94, 9.92], [1.4, 8.35, 10.24], [4.49, 8.43, 10.34], [6.01, 9.9, 10.7], [3.02, 3.51, 10.75], [0.04, 3.5, 10.91], [1.43, 11.3, 11.32], [4.6, 11.35, 11.16], [3.03, 1.65, 11.39], [4.41, 4.95, 11.36], [1.64, 4.95, 11.37], [6.0, 12.73, 11.8], [6.02, 6.28, 11.75], [1.61, 7.58, 12.29], [4.39, 7.57, 12.3], [3.08, 10.94, 12.39], [4.62, 1.27, 12.39], [1.4, 1.27, 12.38], [6.01, 9.03, 12.72], [3.02, 9.02, 12.86], [0.0, 2.68, 12.99], [4.52, 4.15, 13.34], [1.51, 4.15, 13.34], [3.02, 5.63, 13.69], [0.0, 12.11, 13.81], [3.02, 12.08, 13.97], [4.43, 7.03, 14.28], [1.6, 7.03, 14.28], [0.0, 10.19, 14.3], [1.4, 0.71, 14.39], [4.63, 0.71, 14.39], [3.02, 8.44, 14.85], [3.02, 2.03, 14.85], [4.63, 3.34, 15.31], [1.4, 3.34, 15.31], [6.03, 6.69, 15.4], [1.6, 9.85, 15.43], [4.43, 9.85, 15.43], [3.02, 4.8, 15.74], [0.0, 4.77, 15.89], [3.02, 11.25, 16.02], [1.51, 12.73, 16.37], [4.52, 12.73, 16.37], [6.03, 1.37, 16.72], [3.02, 7.86, 16.85], [6.03, 7.83, 17.0], [1.41, 2.78, 17.31], [4.62, 2.78, 17.31], [3.02, 5.93, 17.34], [4.41, 9.28, 17.42], [1.62, 9.28, 17.42], [0.0, 4.19, 17.88], [0.0, 10.6, 17.88], [1.62, 11.92, 18.35], [4.41, 11.92, 18.35], [3.02, 2.44, 18.43], [4.62, 5.6, 18.46], [1.41, 5.6, 18.46], [0.0, 0.54, 18.77], [3.02, 0.52, 18.92], [0.0, 7.0, 19.05], [4.52, 8.47, 19.4], [1.51, 8.47, 19.4], [3.02, 9.95, 19.75], [0.0, 3.6, 19.88], [3.02, 3.58, 20.03], [4.43, 11.35, 20.34], [1.6, 11.35, 20.34], [0.0, 1.68, 20.37], [1.4, 5.03, 20.45], [4.63, 5.03, 20.45], [3.02, 12.76, 20.92], [3.02, 6.35, 20.92], [4.63, 7.67, 21.38], [1.4, 7.67, 21.38], [6.03, 11.01, 21.47], [1.6, 1.34, 21.49], [4.43, 1.34, 21.49], [3.02, 9.12, 21.8], [0.0, 9.09, 21.96], [3.02, 2.74, 22.08], [1.51, 4.22, 22.43], [4.52, 4.22, 22.43], [6.03, 5.69, 22.78], [3.02, 12.18, 22.91], [6.03, 12.15, 23.06], [1.41, 7.1, 23.38], [4.62, 7.1, 23.38], [3.02, 10.25, 23.4], [4.41, 0.77, 23.49], [1.62, 0.77, 23.49], [0.0, 8.51, 23.95], [0.0, 2.09, 23.95], [1.62, 3.41, 24.41], [4.41, 3.41, 24.41], [3.02, 6.76, 24.5], [4.62, 9.92, 24.52], [1.41, 9.92, 24.52], [0.0, 4.86, 24.83], [3.02, 4.84, 24.99], [0.0, 11.32, 25.11], [4.52, 12.79, 25.46], [1.51, 12.79, 25.46], [3.02, 1.44, 25.81], [6.01, 7.89, 25.91], [2.98, 7.82, 26.13], [4.46, 2.83, 26.38], [1.6, 2.85, 26.41], [0.01, 5.97, 26.54], [1.38, 9.3, 26.49], [4.6, 9.32, 26.49], [3.06, 4.23, 27.03], [2.99, 10.66, 26.96], [4.65, 12.01, 27.44], [1.39, 12.0, 27.44], [0.01, 2.52, 27.6], [1.58, 5.54, 27.76], [4.43, 5.66, 27.66], [3.04, 0.63, 27.89], [0.02, 0.58, 27.99], [3.0, 6.97, 28.17], [1.43, 8.41, 28.41], [4.46, 8.47, 28.4], [5.97, 9.94, 28.74], [3.21, 3.7, 28.92], [5.94, 3.55, 29.29], [1.33, 11.26, 29.31], [4.72, 11.46, 29.4], [3.2, 1.67, 29.63], [4.43, 4.98, 29.85], [1.63, 4.88, 29.83], [0.16, 12.59, 30.5], [6.0, 6.36, 30.02], [1.4, 7.77, 30.52], [4.32, 7.72, 30.52], [3.02, 11.17, 30.25], [4.88, 1.35, 30.93], [2.3, 0.2, 30.67], [5.87, 9.12, 30.62], [2.9, 9.23, 30.54], [0.05, 2.9, 31.38], [1.91, 2.9, 30.64], [5.76, 12.65, 43.14], [4.24, 11.05, 42.81], [1.82, 11.04, 42.39], [5.53, 11.04, 41.58], [3.75, 12.65, 41.24], [0.8, 12.65, 40.41], [2.48, 11.04, 40.01], [4.83, 11.04, 39.31], [1.14, 11.04, 38.68], [2.86, 12.65, 38.3], [5.87, 12.65, 37.4], [4.16, 11.04, 37.02], [1.81, 11.05, 36.39], [5.5, 11.04, 35.68], [3.8, 12.63, 35.33], [0.73, 12.66, 34.47], [2.49, 11.04, 34.13], [4.8, 11.07, 33.32], [1.15, 11.06, 32.9], [2.69, 12.67, 32.51], [5.76, 3.03, 43.14], [4.24, 1.42, 42.81], [1.82, 1.42, 42.39], [5.53, 1.42, 41.58], [3.75, 3.03, 41.24], [0.8, 3.03, 40.41], [2.48, 1.42, 40.01], [4.83, 1.42, 39.31], [1.14, 1.42, 38.68], [2.86, 3.03, 38.3], [5.87, 3.03, 37.4], [4.15, 1.43, 37.01], [1.81, 1.43, 36.38], [5.48, 1.44, 35.67], [3.82, 3.03, 35.28], [0.74, 3.05, 34.48], [2.5, 1.46, 34.09], [4.79, 1.36, 33.25], [1.11, 1.47, 32.94], [2.73, 3.1, 32.46], [5.76, 6.23, 43.14], [4.24, 4.63, 42.81], [1.82, 4.63, 42.39], [5.53, 4.63, 41.58], [3.75, 6.24, 41.24], [0.8, 6.23, 40.41], [2.48, 4.63, 40.01], [4.83, 4.63, 39.31], [1.14, 4.63, 38.68], [2.86, 6.23, 38.3], [5.88, 6.23, 37.4], [4.15, 4.63, 37.0], [1.82, 4.63, 36.37], [5.49, 4.63, 35.67], [3.83, 6.24, 35.28], [0.75, 6.2, 34.44], [2.49, 4.64, 34.05], [4.84, 4.6, 33.23], [1.11, 4.65, 32.75], [2.83, 6.23, 32.36], [5.76, 9.44, 43.14], [4.24, 7.84, 42.81], [1.82, 7.84, 42.39], [5.53, 7.84, 41.58], [3.75, 9.44, 41.24], [0.8, 9.44, 40.41], [2.48, 7.84, 40.01], [4.83, 7.84, 39.31], [1.14, 7.84, 38.68], [2.86, 9.44, 38.3], [5.88, 9.44, 37.41], [4.16, 7.83, 37.01], [1.83, 7.82, 36.38], [5.52, 7.83, 35.69], [3.82, 9.44, 35.33], [0.75, 9.44, 34.46], [2.52, 7.79, 34.11], [4.86, 7.84, 33.33], [1.21, 7.79, 32.88], [2.79, 9.41, 32.56]], "relaxed_positions_A": [[4.23, 0.02, 7.26], [3.43, 1.43, 8.1], [5.87, 7.95, 7.68], [2.78, 7.93, 7.97], [4.62, 2.85, 8.27], [1.88, 2.59, 8.09], [0.03, 6.27, 8.58], [1.24, 9.32, 8.4], [4.45, 9.07, 8.48], [3.07, 4.15, 8.8], [3.0, 10.58, 8.59], [4.8, 11.73, 9.07], [1.49, 11.81, 9.39], [0.26, 2.42, 9.26], [1.62, 5.46, 9.28], [4.42, 5.56, 9.29], [3.1, 0.52, 9.74], [0.12, 0.47, 9.69], [2.97, 6.94, 9.92], [1.4, 8.35, 10.24], [4.49, 8.43, 10.34], [6.01, 9.9, 10.7], [3.02, 3.51, 10.75], [0.04, 3.5, 10.91], [1.43, 11.3, 11.32], [4.6, 11.35, 11.16], [3.03, 1.65, 11.39], [4.41, 4.95, 11.36], [1.64, 4.95, 11.37], [6.0, 12.73, 11.8], [6.02, 6.28, 11.75], [1.61, 7.58, 12.29], [4.39, 7.57, 12.3], [3.08, 10.94, 12.39], [4.62, 1.27, 12.39], [1.4, 1.27, 12.38], [6.01, 9.03, 12.72], [3.02, 9.02, 12.86], [0.0, 2.68, 12.99], [4.52, 4.15, 13.34], [1.51, 4.15, 13.34], [3.02, 5.63, 13.69], [0.0, 12.11, 13.81], [3.02, 12.08, 13.97], [4.43, 7.03, 14.28], [1.6, 7.03, 14.28], [0.0, 10.19, 14.3], [1.4, 0.71, 14.39], [4.63, 0.71, 14.39], [3.02, 8.44, 14.85], [3.02, 2.03, 14.85], [4.63, 3.34, 15.31], [1.4, 3.34, 15.31], [6.03, 6.69, 15.4], [1.6, 9.85, 15.43], [4.43, 9.85, 15.43], [3.02, 4.8, 15.74], [0.0, 4.77, 15.89], [3.02, 11.25, 16.02], [1.51, 12.73, 16.37], [4.52, 12.73, 16.37], [6.03, 1.37, 16.72], [3.02, 7.86, 16.85], [6.03, 7.83, 17.0], [1.41, 2.78, 17.31], [4.62, 2.78, 17.31], [3.02, 5.93, 17.34], [4.41, 9.28, 17.42], [1.62, 9.28, 17.42], [0.0, 4.19, 17.88], [0.0, 10.6, 17.88], [1.62, 11.92, 18.35], [4.41, 11.92, 18.35], [3.02, 2.44, 18.43], [4.62, 5.6, 18.46], [1.41, 5.6, 18.46], [0.0, 0.54, 18.77], [3.02, 0.52, 18.92], [0.0, 7.0, 19.05], [4.52, 8.47, 19.4], [1.51, 8.47, 19.4], [3.02, 9.95, 19.75], [0.0, 3.6, 19.88], [3.02, 3.58, 20.03], [4.43, 11.35, 20.34], [1.6, 11.35, 20.34], [0.0, 1.68, 20.37], [1.4, 5.03, 20.45], [4.63, 5.03, 20.45], [3.02, 12.76, 20.92], [3.02, 6.35, 20.92], [4.63, 7.67, 21.38], [1.4, 7.67, 21.38], [6.03, 11.01, 21.47], [1.6, 1.34, 21.49], [4.43, 1.34, 21.49], [3.02, 9.12, 21.8], [0.0, 9.09, 21.96], [3.02, 2.74, 22.08], [1.51, 4.22, 22.43], [4.52, 4.22, 22.43], [6.03, 5.69, 22.78], [3.02, 12.18, 22.91], [6.03, 12.15, 23.06], [1.41, 7.1, 23.38], [4.62, 7.1, 23.38], [3.02, 10.25, 23.4], [4.41, 0.77, 23.49], [1.62, 0.77, 23.49], [0.0, 8.51, 23.95], [0.0, 2.09, 23.95], [1.62, 3.41, 24.41], [4.41, 3.41, 24.41], [3.02, 6.76, 24.5], [4.62, 9.92, 24.52], [1.41, 9.92, 24.52], [0.0, 4.86, 24.83], [3.02, 4.84, 24.99], [0.0, 11.32, 25.11], [4.52, 12.79, 25.46], [1.51, 12.79, 25.46], [3.02, 1.44, 25.81], [6.01, 7.88, 25.92], [2.98, 7.8, 26.16], [4.46, 2.83, 26.39], [1.61, 2.84, 26.41], [0.01, 5.97, 26.53], [1.38, 9.3, 26.5], [4.6, 9.32, 26.49], [3.06, 4.23, 27.04], [3.0, 10.65, 26.98], [4.64, 11.99, 27.42], [1.39, 11.97, 27.41], [0.01, 2.49, 27.58], [1.59, 5.55, 27.76], [4.45, 5.64, 27.69], [3.04, 0.62, 27.88], [0.04, 0.56, 28.09], [2.99, 6.97, 28.2], [1.44, 8.42, 28.42], [4.44, 8.47, 28.42], [5.96, 9.93, 28.76], [3.23, 3.67, 28.93], [5.99, 3.57, 29.28], [1.33, 11.23, 29.3], [4.71, 11.44, 29.41], [3.21, 1.67, 29.62], [4.46, 4.99, 29.8], [1.67, 4.91, 29.82], [0.19, 12.71, 30.17], [6.01, 6.37, 30.0], [1.41, 7.74, 30.52], [4.33, 7.69, 30.52], [3.0, 11.18, 30.23], [4.94, 1.36, 30.87], [2.29, 0.21, 30.67], [5.87, 9.07, 30.63], [2.9, 9.23, 30.6], [0.07, 2.91, 31.37], [1.94, 2.92, 30.68], [5.74, 12.67, 43.16], [4.22, 11.06, 42.83], [1.8, 11.06, 42.42], [5.51, 11.06, 41.61], [3.73, 12.67, 41.26], [0.78, 12.67, 40.44], [2.46, 11.06, 40.04], [4.81, 11.06, 39.33], [1.12, 11.06, 38.7], [2.84, 12.67, 38.33], [5.86, 12.68, 37.45], [4.12, 11.07, 37.04], [1.79, 11.06, 36.42], [5.47, 11.06, 35.72], [3.78, 12.67, 35.34], [0.68, 12.67, 34.5], [2.48, 11.06, 34.15], [4.8, 11.08, 33.35], [1.15, 11.05, 32.92], [2.65, 12.7, 32.54], [5.74, 3.05, 43.16], [4.22, 1.44, 42.83], [1.8, 1.44, 42.42], [5.51, 1.44, 41.61], [3.73, 3.05, 41.26], [0.78, 3.05, 40.44], [2.46, 1.44, 40.04], [4.81, 1.44, 39.33], [1.12, 1.44, 38.7], [2.84, 3.05, 38.33], [5.85, 3.06, 37.45], [4.12, 1.45, 37.03], [1.79, 1.46, 36.4], [5.46, 1.45, 35.7], [3.81, 3.04, 35.32], [0.72, 3.08, 34.52], [2.47, 1.46, 34.13], [4.79, 1.39, 33.24], [1.09, 1.5, 32.98], [2.69, 3.09, 32.52], [5.74, 6.25, 43.16], [4.22, 4.65, 42.83], [1.8, 4.65, 42.42], [5.51, 4.65, 41.61], [3.73, 6.26, 41.26], [0.78, 6.25, 40.44], [2.46, 4.65, 40.04], [4.81, 4.65, 39.33], [1.12, 4.65, 38.7], [2.84, 6.25, 38.33], [5.87, 6.25, 37.44], [4.12, 4.65, 37.03], [1.79, 4.65, 36.39], [5.46, 4.66, 35.69], [3.8, 6.25, 35.31], [0.71, 6.23, 34.45], [2.46, 4.66, 34.07], [4.83, 4.61, 33.21], [1.09, 4.7, 32.73], [2.83, 6.23, 32.39], [5.74, 9.46, 43.16], [4.22, 7.86, 42.83], [1.8, 7.85, 42.42], [5.51, 7.86, 41.61], [3.73, 9.46, 41.26], [0.78, 9.46, 40.44], [2.46, 7.86, 40.04], [4.81, 7.86, 39.33], [1.12, 7.86, 38.7], [2.84, 9.46, 38.33], [5.87, 9.45, 37.46], [4.13, 7.85, 37.03], [1.8, 7.84, 36.39], [5.48, 7.84, 35.71], [3.8, 9.45, 35.35], [0.72, 9.44, 34.52], [2.5, 7.8, 34.12], [4.87, 7.87, 33.33], [1.2, 7.81, 32.89], [2.78, 9.42, 32.58]], "largest_force_eV_per_A": 0.067}, "notes_on_the_results": {"warnings": ["The slab of Mg₃Nb₆O₁₁ carries a field, by which its levels are put 0.25 eV higher at the interface than in its middle. The values are less sure for that.", "Alone, the slab of Mg₃Nb₆O₁₁ has states deep in its gap, as a face that isn't fully reconstructed does. Its bare levels, the dipole and the work may therefore be far from a real surface's, and so may the line-up where the crystals hardly bond.", "The joined cell has rearranged, moving an atom of O in Mg₃Nb₆O₁₁ by 1.7 Å, and another search could end elsewhere."]}, "run_times": ["structure search with the learned potential PET-MAD and D3 (240 atoms): 645 s on 16 vCPUs (Intel Xeon).", "r²SCAN+rVV10 potentials and edges of a bulk crystal in our DFT code (20 atoms): 6 s on 16 vCPUs (AMD EPYC).", "HSE06 band edges of a bulk crystal in our DFT code (20 atoms): 12 s on 16 vCPUs (AMD EPYC).", "r²SCAN+rVV10 relaxation of a slab in our DFT code, 7 runs (80 to 240 atoms): 46 to 2,329 s each on 16 vCPUs (AMD EPYC, Intel Xeon).", "r²SCAN+rVV10 single point of a slab in our DFT code, 3 runs (240 atoms): 487 to 894 s each on 60 vCPUs (AMD EPYC, Intel Xeon).", "r²SCAN+rVV10 single point of a slab in our DFT code, 4 runs (80 to 160 atoms): 53 to 346 s each on 16 vCPUs (AMD EPYC, Intel Xeon)."]}